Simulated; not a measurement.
{"what": "One Ar atom of 50 eV hits a rearranged form of amorphous Si₃N₄ with F and NH, at 55° from the normal, as an ion from a plasma would", "aimed_at": "point 2 of an evenly scattered sequence, travelling at 36° from the x axis", "series": "Other records change one of the energy, the projectile, the angle, the aim and the surface.", "method": "Born–Oppenheimer dynamics on r²SCAN forces from plane-wave PAW DFT in VASP, at a cutoff of 400 eV, with the PAW files Si_GW, N_GW_new, H_GW, F_GW_new and Ar_GW, the Γ point, Gaussian smearing of 0.08 eV and no dipole correction. Our script moved the atoms by velocity Verlet, with a varying time step. The slab was relaxed in r²SCAN, to forces of 0.02 eV/Å, and starts at rest, with no thermal or zero-point motion. The Ar arrives as a neutral atom with 50 eV far from the surface, and stands for an ion that has been neutralised on its way in. The atoms at the slab's back are on weak springs, with friction and a mass of at least 16 daltons, so that they take up the shock as a deep solid would. Atoms over 6.1 Å to the side of the first contact have a weaker friction, which takes up what would have spread sideways, unless the projectile has touched them or they're off their sites. Spin-polarised states are tried as atoms come loose. They're also tried every 70 steps while a bond is broken. If a trial's state is lower, and the atom or group that gains the moment is loose, that gets the difference back as motion, having been pulled back by too high a state. Otherwise the difference is lost. Whatever comes clear of the slab is taken out of the cell, and its energy is corrected for the rest of its way by calculating it and the slab apart. The run ends 60 fs after the last atom had 1 eV or was on its way out, or at a limit of time or steps. It goes on for up to 510 fs after the hardest collision while a halogen, or a projectile heavier than He, is driven in and most of the energy is potential, since it may then rebound. If a bond has changed, an atom other than H is over 2 Å from its place, or the slab has gained or lost an atom, it's then relaxed with its back held, which is a sudden quench.", "surface": "The slab was cut from a glass that learned NEP potentials quenched from the melt, and that r²SCAN+rVV10 relaxed to zero stress. Its lower part is held, and the cut bonds there are capped with H. The learned PET-MAD-S 1.6 annealed both the glass and the slab's top, and r²SCAN+rVV10 then chose among several forms. This is one patch of 1.2 nm² of one glass, whose sites differ from each other and from other patches'. Its top has tetrahedra that share an edge, which may be unusually reactive. All that, and any count in its name, describes the surface as it was first made. A further search with nothing added, on learned potentials and then in DFT, found a rearranged form, which is the start here. Its energy against the first, in eV a cell, is -0.44 in r²SCAN+rVV10, -0.82 in RPBE and -0.46 in rev-vdW-DF2. Back bonds broken: 2 Si–N. New ones: 2 Si–N. Pairs of tetrahedra that share an edge, which may be unusually reactive: 6, against 5 at first. A real surface needn't have this form. For this impact it was repeated sideways, to 2 times the area. The cell is Si₆₂N₈₂F₁₀H₃₆, over 233 Å², and 8.8 Å thick. Here only 54 atoms count as its back, and the rest are free.", "known_errors": "This is one trajectory, and no yield or mean. The first collision changes smoothly with the aim and the energy, but what leaves and what damage stays can change wholly with a shift of a few tenths of an Å, as a real surface's vibrations would bring. The surface is undamaged, where one under a plasma is soon disordered. The electrons stay in their ground state, so an ion's neutralisation energy and any heating of the electrons are left out. Along the part of its path that lies no more than 1 Å outside the slab, Lindhard and Scharff's formula puts the projectile's loss to them at 4.1 eV (8% of its energy), which is only a rough guide for so slow an atom, and ignores the slab's gap, which should lessen it. The usual cells' sizes and frictions were tested with the learned potential NEP89 and a ZBL repulsion, on 780 impacts of Ar at 25 to 75 eV on 13 surfaces, against cells of about 800 to 1,500 atoms, which for the amorphous ones were wider but no deeper. The projectile's fate was the same in 97%, and the energy that it kept differed by a mean 0.4% of the impact's. Where either cell lost an atom off its top, both lost as many in about 70%. The counts of broken bonds differed by 28% of their mean. This sort of impact hasn't been checked against measurements.", "depths": "Depths count down from the host's top, which is the highest atom of its own elements in the slab at rest, outside any loose molecule, and are negative above that. Bonds are judged by distance.", "first_atoms_near_the_line_of_flight_in_r²SCAN": [{"atom": "H", "depth_Å": -0.65, "off_the_line_by_Å": 0.9, "bonded_to": "1 N", "its_shortest_bond_Å": 1.01, "Bader_charge_e": 0.51}, {"atom": "N", "depth_Å": 0.0, "off_the_line_by_Å": 0.89, "bonded_to": "2 Si and 1 H", "its_shortest_bond_Å": 1.01, "Bader_charge_e": -2.01}, {"atom": "Si", "depth_Å": 1.37, "off_the_line_by_Å": 1.66, "bonded_to": "4 N", "its_shortest_bond_Å": 1.68, "Bader_charge_e": 3.08}, {"atom": "Si", "depth_Å": 1.05, "off_the_line_by_Å": 0.82, "bonded_to": "4 N", "its_shortest_bond_Å": 1.69, "Bader_charge_e": 3.05}], "outcome_in_r²SCAN": "The Ar is reflected, and keeps 8.94 eV (17.9% of its energy). Knocked off the top: NH. Once relaxed, the slab's remaining atoms are within 0.2 Å of their places, and no bond between them is broken or new.", "the_trajectory_in_r²SCAN": {"fs": 310, "steps": 249, "the_projectile's_greatest_depth_Å": 1.03, "its_closest_approaches_Å": {"F": 2.1, "H": 1.58, "N": 1.61, "Si": 1.86}, "falls_to_a_lower_electronic_state": ["0.06 eV at 63 fs"], "what_came_clear": [{"what": "NH", "through": "the top", "clear_after_fs": 120, "from_depths_Å": [0.0, -0.6], "kinetic_energy_far_away_eV": 0.6, "degrees_from_the_normal": 57, "cost_of_the_rest_of_its_way_when_taken_out_eV": 0.06, "kinetic_energy_of_spinning_and_vibrating_then_eV": 0.11}, {"what": "Ar", "through": "the top", "clear_after_fs": 173, "kinetic_energy_far_away_eV": 8.94, "degrees_from_the_normal": 57, "turned_by_degrees": 102, "cost_of_the_rest_of_its_way_when_taken_out_eV": 0.02}], "greatest_kinetic_energy_of_one_of_the_slab's_atoms_eV": {"Si": {"in_the_trajectory": 2.7, "from_a_head-on_collision_of_two_free_atoms": 48.48}, "N": {"in_the_trajectory": 11.81, "from_a_head-on_collision_of_two_free_atoms": 38.44}, "F": {"in_the_trajectory": 3.1, "from_a_head-on_collision_of_two_free_atoms": 43.68}, "H": {"in_the_trajectory": 2.32, "from_a_head-on_collision_of_two_free_atoms": 4.8}}, "where_the_energy_is_at_the_end_eV": {"the_motion_of_all_that_left": 9.65, "the_motion_of_all_that_stayed": 7.64, "potential_energy": 14.87, "taken_up_by_friction": 17.99, "lost_in_changes_of_electronic_state": 0.06, "lost_by_the_total's_error": -0.21}, "some_steps": {"columns": ["fs", "the projectile's depth, Å", "its kinetic energy, eV", "its nearest atom, Å", "the slab's kinetic energy, eV", "the potential energy, eV"], "rows": [[0.8, -1.96, 50.04, "H 3.04", 0.0, -0.04], [5.0, -1.58, 50.02, "H 2.87", 0.0, -0.03], [9.2, -1.21, 49.85, "H 2.45", 0.0, 0.14], [13.4, -0.84, 48.61, "H 1.89", 0.03, 1.33], [17.7, -0.47, 42.38, "H 1.58", 0.91, 6.66], [21.9, -0.13, 30.42, "N 1.61", 5.48, 14.06], [22.6, -0.08, 28.55, "N 1.61", 6.52, 14.9], [28.7, 0.34, 20.22, "Si 1.88", 16.34, 13.38], [63.4, 0.88, 8.97, "N 2.72", 15.11, 25.44], [100.7, -0.12, 8.6, "F 2.15", 12.76, 25.18], [131.2, -1.18, 8.96, "F 3.06", 10.44, 24.27], [173.2, -2.67, 8.95, "F 3.67", 9.86, 21.67], [213.7, null, null, null, 11.22, 17.8], [294.7, null, null, null, 7.88, 15.58]]}}, "the_hardest_collision": {"about": "The step with the greatest force on the projectile, before anything had left. Its potential energy counts from the slab at rest and the projectile far away, and is a single point in each method on r²SCAN's structures.", "fs": 21.9, "depth_Å": -0.13, "nearest_atom": "N", "distance_Å": 1.61, "r²SCAN_force_eV_per_Å": 30.5, "the_projectile's_kinetic_energy_eV": 30.42, "potential_energy_eV": {"r²SCAN": 14.06, "r²SCAN+rVV10": 13.89, "PBEsol": 13.2, "RPBE": 14.44}, "the_methods'_spread": "1.24 eV, which is 2% of the impact's energy"}, "afterwards": {"about": "The slab was relaxed in r²SCAN to forces of 0.06 eV/Å, which can leave a few tenths of an eV of strain. The lasting energy is that of this slab, and of each atom or group that was taken out, relaxed and at rest, over the untouched slab's and the free projectile's. The other methods' are single points on r²SCAN's structures.", "lasting_energy_eV (negative is downhill)": {"r²SCAN": 6.52, "r²SCAN+rVV10": 6.61, "PBEsol": 6.86, "RPBE": 5.95}, "methods_on_its_sign": "they agree", "starting_places_with_no_like_atom_within_1_Å": "1 N and 1 H"}, "starting_structure": {"about": "36 atoms at and beneath the first contact, relaxed in r²SCAN. All places are in Cartesian Å, with x and y from the aim, and z from the host's top. The line of flight crosses x = y = 0 at z = 2.67.", "cell": [[-10.136, 10.854, 0.0], [-11.321, -10.854, 0.0], [0.0, 0.0, 22.8]], "r²SCAN_gap_on_these_k-points_eV": 4.48, "atoms": ["H 3.62 2.62 0.65", "N 3.42 3.37 0.00", "F 3.79 -0.20 -0.33", "F -1.53 2.03 -0.37", "F 0.49 -2.08 -0.72", "H 0.39 4.25 -0.75", "N 0.72 3.31 -0.98", "H 0.33 0.04 -0.99", "Si 4.50 4.13 -1.05", "Si 2.35 3.21 -1.37", "Si -0.42 2.19 -1.52", "N 4.65 -2.43 -1.51", "N 0.34 0.70 -1.76", "Si 3.92 -0.87 -1.78", "N 5.52 2.94 -1.93", "Si 1.26 -2.41 -2.09", "N 3.25 4.44 -2.20", "N 2.83 1.84 -2.31", "N 2.30 -1.04 -2.41", "Si 1.75 0.59 -2.75", "N 4.83 0.25 -2.77", "Si 4.44 1.97 -2.96", "N -1.12 2.58 -3.03", "Si 2.84 5.84 -3.12", "Si 6.44 -0.01 -3.28", "N 1.33 5.29 -3.71", "Si -1.80 1.15 -3.90", "N -0.96 -0.34 -4.27", "N 1.53 0.92 -4.40", "N 4.83 2.75 -4.55", "Si 0.44 -0.03 -5.31", "Si 1.00 4.58 -5.31", "N -0.47 3.66 -5.33", "Si 1.95 1.78 -5.86", "N 2.05 3.47 -6.10", "N 3.40 1.11 -6.42"]}, "run_times": ["r²SCAN relaxation in VASP, 2 runs (190 atoms): 3,212 to 3,741 s each on 32 vCPUs (AMD EPYC, Intel Xeon).", "single points of a free atom or molecule in VASP, in several spin states (r²SCAN), 2 runs (1 to 2 atoms): 32 to 131 s each on 16 vCPUs (AMD EPYC, Intel Xeon).", "a leg of a r²SCAN trajectory in VASP, 6 runs (191 atoms): 5,894 to 8,023 s each on 32 vCPUs (AMD EPYC, Intel Xeon).", "single points in VASP (r²SCAN, r²SCAN+rVV10, PBEsol, RPBE), 3 runs (188 to 191 atoms): 370 to 617 s each on 32 vCPUs (AMD EPYC, Intel Xeon).", "single points of a free atom or molecule in VASP, in several spin states (r²SCAN, r²SCAN+rVV10, PBEsol, RPBE), 2 runs (1 to 2 atoms): 54 to 138 s each on 16 vCPUs (AMD EPYC, Intel Xeon).", "r²SCAN relaxation in VASP, after an impact (188 atoms): 4,433 s on 32 vCPUs (AMD EPYC).", "r²SCAN relaxation in VASP, after an impact (2 atoms): 61 s on 4 vCPUs (AMD EPYC).", "r²SCAN single point in VASP, with Bader's charges by critic2 (190 atoms): 361 s on 32 vCPUs (AMD EPYC)."]}